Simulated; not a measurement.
{"title": "Ordered monolayers of R–OH (R = phenyl) on bare Pt(111)", "method": "Plane-wave PAW DFT in VASP 6.6.1, at 0 K with no vibrations. rev-vdW-DF2 relaxed the structures, and r²SCAN+rVV10, optB88-vdW and BEEF-vdW are single points on those. The three vdW-DFs use VASP's recommended PAW datasets at 500 eV, and r²SCAN+rVV10 harder ones at 600 eV. The single points have real-space projectors, a dipole correction and on a metal a finer mesh of k-points than the relaxations. Smearing is Gaussian, of 0.15 eV on a metal and otherwise 0.03, and energies are extrapolated to none. At each density, rigid molecules with extended chains were packed from random starts, the learned potential PET-MAD-S with D3 relaxed and varied the best of those, and DFT relaxed the lowest few. The free molecule is the lowest of up to four conformers, with its chain extended. Where a layer seemed to lie too high it had a further start, which was built from a like layer with another tail or on a like face, or came from a longer search on the potential. Further searches started with a ring lying flat on the face, and at each density also with an upright molecule beside it. That one was free to leave the face.", "known_errors": "This kind of calculation missed our marks against measured monolayers, each of which was compared at its measured density, or else at the one with the lowest energy per molecule. For 33 layers the change of work function was off by 0.5 to 0.6 eV (69 to 87%, by the functional), mostly too negative, which is about as poor as guessing one value. Only 8 of those were measured from a clean face, and there rev-vdW-DF2 was off by 0.4 eV (56%). The tilts of 22 were off by 23° (109%), mostly too large. The thicknesses of 13 were off by 18%, and the densities of 18 by 19%, both mostly too small. The energies are unchecked. A second, harder search of 55 random layers found a packing over 0.1 eV lower for 3 of them, by up to 0.3 eV (16%). It moved their changes of work function, which depend strongly on the packing, by about 0.14 eV (12%) on average, and by up to 1.6 eV. Finer k-points moved 16 layers' energies by at most 0.02 eV (0.3% on average). The layer is a perfect crystal with at most three molecules in its cell, on a flat face. So small a cell can space the heads unevenly, which overstates a layer's crowding. A real layer has disordered chains, domains and pinholes, and may rebuild the face, as thiolates do on Cu, Ag and Au by binding adatoms. The search started from the stated form of the head, with acidic protons free to move, so another form may be lower. No barrier to forming the layer, or to its falling apart, was calculated. The energies leave out the entropy that a gas loses on binding, and any solvent, so they don't by themselves say which density forms. ", "face": {"name": "bare Pt(111)", "made": "The slab was cut from the bulk crystal, with 4 atomic layers. The lowest 2 are held at the bulk's places. It keeps the lattice constants of r²SCAN+rVV10, and was relaxed again in each layer's own cell."}, "molecule": {"formula": "C₆H₆O", "smiles": "Oc1ccccc1", "R": "phenyl"}, "equation": "R–OH → RO* + ½ H₂", "notation": "* marks what is on the face, and a negative energy is downhill from the clean face and the gas. A tilt is from the face's normal, and the thickness runs from the clean face's highest atom to each molecule's highest, both other than H, and is averaged over the cell's molecules. The change of work function is that of the vacuum level over the face, against that under the slab.", "layers": [{"molecules_per_nm²": 5.0, "area_per_molecule_Å²": 20.0, "molecules_in_the_cell": 2, "k_points": "6×8", "energy_of_the_equation_per_molecule_eV": {"rev-vdW-DF2": -0.04, "r²SCAN+rVV10": -0.16, "optB88-vdW": -0.18, "BEEF-vdW": 0.53}, "energy_per_area_in_rev-vdW-DF2_eV_per_nm²": -0.2, "change_of_work_function_eV": {"rev-vdW-DF2": -1.7, "r²SCAN+rVV10": -1.64, "optB88-vdW": -1.65, "BEEF-vdW": -1.52}, "work_function_of_the_clean_slab_eV": {"rev-vdW-DF2": 5.98, "r²SCAN+rVV10": 5.84, "optB88-vdW": 6.0, "BEEF-vdW": 5.92}, "tilt_of_each_tail_degrees": [30, 56], "thickness_Å": 5.2, "each_molecule's_bonds_to_the_face_Å": ["O–Pt 2.05", "O–Pt 2.09, C–Pt 2.16"], "packings_relaxed_with_the_potential": 65, "DFT's_other_packings_above_it_eV_per_molecule": [0.0, 0.06, 0.08]}, {"molecules_per_nm²": 4.28, "area_per_molecule_Å²": 23.4, "molecules_in_the_cell": 2, "k_points": "7×7", "energy_of_the_equation_per_molecule_eV": {"rev-vdW-DF2": -0.31, "r²SCAN+rVV10": -0.4, "optB88-vdW": -0.32, "BEEF-vdW": 0.27}, "energy_per_area_in_rev-vdW-DF2_eV_per_nm²": -1.3, "work_function_of_the_clean_slab_eV": {"rev-vdW-DF2": 5.98, "r²SCAN+rVV10": 5.83, "optB88-vdW": 5.99, "BEEF-vdW": 5.91}, "tilt_of_each_tail_degrees": [88, 75], "thickness_Å": 3.8, "each_molecule's_bonds_to_the_face_Å": ["C–Pt 2.15, C–Pt 2.17, O–Pt 2.20, C–Pt 2.21, C–Pt 2.23, C–Pt 2.23, C–Pt 2.37", "none"], "packings_relaxed_with_the_potential": 51, "DFT's_other_packings_above_it_eV_per_molecule": [0.19, 0.22], "doubts": ["Some of these results are doubtful; see the notes after them."], "notes_on_the_results": {"doubts": ["Not every molecule has a bond to the face, going by distances.", "A ring has leant over, and binds the metal through its own carbons, so its values are unlike an upright layer's, which in BEEF-vdW is often the lower.", "A run with spin in rev-vdW-DF2, on the relaxations' k-points, kept 0.7 μB a cell, which the values leave out."]}}, {"molecules_per_nm²": 3.75, "area_per_molecule_Å²": 26.7, "molecules_in_the_cell": 2, "k_points": "6×6", "energy_of_the_equation_per_molecule_eV": {"rev-vdW-DF2": -0.69, "r²SCAN+rVV10": -0.88, "optB88-vdW": -0.7, "BEEF-vdW": 0.02}, "energy_per_area_in_rev-vdW-DF2_eV_per_nm²": -2.6, "change_of_work_function_eV": {"rev-vdW-DF2": -1.23, "r²SCAN+rVV10": -1.15, "optB88-vdW": -1.2, "BEEF-vdW": -1.04}, "work_function_of_the_clean_slab_eV": {"rev-vdW-DF2": 6.0, "r²SCAN+rVV10": 5.84, "optB88-vdW": 6.01, "BEEF-vdW": 5.93}, "tilt_of_each_tail_degrees": [94, 35], "thickness_Å": 4.2, "each_molecule's_bonds_to_the_face_Å": ["C–Pt 2.14, C–Pt 2.14, C–Pt 2.20, C–Pt 2.22, C–Pt 2.23", "O–Pt 2.07"], "packings_relaxed_with_the_potential": 50, "doubts": ["Some of these results are doubtful; see the notes after them."], "notes_on_the_results": {"doubts": ["A ring has leant over, and binds the metal through its own carbons, so its values are unlike an upright layer's, which in BEEF-vdW is often the lower."]}}], "between_the_densities": {"molecules_per_nm²_with_the_lowest_energy_per_molecule": {"rev-vdW-DF2": 3.75, "r²SCAN+rVV10": 3.75, "optB88-vdW": 3.75, "BEEF-vdW": 3.75}, "one_density_is_within_0.05_eV_of_the_lowest_in_every_method": true, "energy_of_each_added_molecule_eV": {"from 3.75 to 4.28 per nm²": {"rev-vdW-DF2": 2.4, "r²SCAN+rVV10": 2.9, "optB88-vdW": 2.3, "BEEF-vdW": 2.0}, "from 4.28 to 5.00 per nm²": {"rev-vdW-DF2": 1.6, "r²SCAN+rVV10": 1.3, "optB88-vdW": 0.6, "BEEF-vdW": 2.1}}, "note": "An added molecule's energy is a small difference between two layers, which magnifies their errors several times."}, "structure_of_one_layer": {"molecules_per_nm²": 3.75, "cell_Å": [[-6.939, -2.404, 0.0], [1.388, -7.211, 0.0], [0.0, 0.0, 30.0]], "atoms_Å": ["Pt 0.00 -3.21 1.00 held", "Pt -5.55 -6.41 3.27 held", "Pt -4.16 -7.20 5.57", "Pt -2.81 -7.93 7.97", "Pt -1.39 -0.80 1.00 held", "Pt 0.00 -1.60 3.27 held", "Pt -5.54 -4.80 5.57", "Pt -4.12 -5.47 7.93", "Pt -4.16 -5.61 1.00 held", "Pt -2.78 -6.41 3.27 held", "Pt -1.39 -7.22 5.54", "Pt -1.38 -0.77 7.84", "Pt -5.55 -3.21 1.00 held", "Pt -4.16 -4.01 3.27 held", "Pt -2.81 -4.78 5.56", "Pt -1.39 -5.57 7.76", "Pt -5.55 -8.01 1.00 held", "Pt -4.16 -8.81 3.27 held", "Pt -4.13 -2.38 5.63", "Pt -2.73 -3.08 8.03", "Pt -2.78 -3.21 1.00 held", "Pt -1.39 -4.01 3.27 held", "Pt -0.00 -4.79 5.52", "Pt -5.62 -8.02 7.83", "Pt -2.78 -8.01 1.00 held", "Pt -2.78 -1.60 3.27 held", "Pt -1.36 -2.43 5.62", "Pt 0.05 -3.20 8.01", "Pt -1.39 -5.61 1.00 held", "Pt 0.00 -6.41 3.27 held", "Pt 0.01 0.01 5.52", "Pt -5.57 -3.14 7.82", "O 2.40 -7.12 10.62", "C 2.33 -5.93 10.22", "C 1.02 -5.29 9.92", "C 0.84 -3.82 9.97", "C 2.07 -3.04 10.02", "C 3.36 -3.66 10.01", "C 3.56 -5.12 9.99", "H 0.16 -5.88 10.27", "H 0.01 -3.45 10.59", "H 2.01 -2.00 10.34", "H 4.21 -3.04 10.32", "H 4.42 -5.47 10.57", "O -2.65 -3.38 10.08", "C -2.54 -2.52 11.10", "C -3.35 -2.76 12.24", "C -3.24 -1.97 13.37", "C -2.33 -0.90 13.41", "C -1.51 -0.67 12.30", "C -1.61 -1.46 11.16", "H -4.07 -3.58 12.20", "H -3.88 -2.17 14.24", "H -2.25 -0.27 14.30", "H -0.76 0.13 12.32", "H -0.95 -1.27 10.30"]}, "run_times": ["rev-vdW-DF2 relaxation of a molecule in VASP, with the learned potential PET-MAD-S choosing the steps (13 atoms): 161 s on 32 vCPUs (AMD EPYC).", "single points of a molecule in VASP, in rev-vdW-DF2, optB88-vdW, BEEF-vdW (13 atoms): 359 s on 32 vCPUs (AMD EPYC).", "single points of a molecule in VASP, in r²SCAN+rVV10 (13 atoms): 249 s on 32 vCPUs (AMD EPYC).", "rev-vdW-DF2 relaxation of a molecule in VASP, with the learned potential PET-MAD-S choosing the steps (2 atoms): 160 s on 8 vCPUs (AMD EPYC).", "single points of a molecule in VASP, in rev-vdW-DF2, optB88-vdW, BEEF-vdW (2 atoms): 206 s on 8 vCPUs (AMD EPYC).", "single points of a molecule in VASP, in r²SCAN+rVV10 (2 atoms): 183 s on 8 vCPUs (AMD EPYC).", "search over packings with the learned potential PET-MAD-S and D3, 7 runs (48 to 56 atoms): 165 to 499 s each on 32 vCPUs (AMD EPYC, Intel Xeon).", "rev-vdW-DF2 relaxation in VASP, with the learned potential PET-MAD-S choosing the steps, 19 runs (16 to 48 atoms): 556 to 4,618 s each on 16 vCPUs (AMD EPYC, Intel Xeon).", "single points in VASP, in rev-vdW-DF2, optB88-vdW, BEEF-vdW, 7 runs (24 to 48 atoms): 1,833 to 3,692 s each on 16 vCPUs (AMD EPYC, Intel Xeon).", "single points in VASP, in r²SCAN+rVV10, 6 runs (24 to 56 atoms): 2,194 to 7,331 s each on 32 vCPUs (AMD EPYC, Intel Xeon).", "single points in VASP, in rev-vdW-DF2, with spin (48 atoms): 1,190 s on 16 vCPUs (AMD EPYC).", "rev-vdW-DF2 relaxation in VASP, with the learned potential PET-MAD-S choosing the steps, 5 runs (52 to 56 atoms): 846 to 4,343 s each on 32 vCPUs (AMD EPYC, Intel Xeon).", "single points in VASP, in rev-vdW-DF2, optB88-vdW, BEEF-vdW, 3 runs (52 to 56 atoms): 1,681 to 2,235 s each on 32 vCPUs (AMD EPYC, Intel Xeon).", "single points in VASP, in rev-vdW-DF2, with spin, 2 runs (52 to 56 atoms): 484 to 1,094 s each on 32 vCPUs (Intel Xeon).", "search over packings with the learned potential PET-MAD-S and D3, 2 runs (28 atoms): 110 to 134 s each on 16 vCPUs (AMD EPYC, Intel Xeon)."]}